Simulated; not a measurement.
{"material": "P-4m2 InGaP₂(100) [zincblende (110)] on C2/m HgCdO₂(11-1)", "family": "junctions of semiconductors and insulators", "design": {"substrate": "HgCdO2", "film": "InGaP2", "fit": 1}, "method": "One abrupt interface between two stoichiometric slabs in vacuum, at 0 K, with the film strained to the substrate. Indices are on the axes of each space group's standard setting. Each crystal was relaxed beforehand in r²SCAN+rVV10 in VASP. The learned potential PET-MAD ranked its faces and endings, and with D3 chose the arrangement, and but for magnetic metals and some other magnets set the film's thinning and inner displacements and each slab's far face, which DFT holds as they are. r²SCAN+rVV10 in our DFT code (PAW, 480 eV, dipole correction) relaxed up to 6 Å on each side of the interface, and the same atoms of each slab alone, for up to three pairs of endings. The values are those of the pair with the highest work of separation less the cost of its two cuts, which is the potential's less what the bare slabs gain in DFT. Band edges are those of the unstrained bulk crystals in HSE06, plus any spin–orbit shift from r²SCAN in VASP, lined up by the atoms' potentials in each slab's middle, and followed to the interface along any field there.", "check_against_measurements": {"summary": "The valence offsets were compared with published measurements on 103 pairs, whatever face was measured, and the conduction offsets on 40, many of them derived from measured gaps. They were 0.91 and 0.93 eV off (root mean square). Half of the valence offsets were within 0.38 eV, but 19 missed by over 1 eV, and the worst by 3.9 eV. Sorted afterwards, those with a face that is said to be made neutral by a partly filled plane, or with a warning of a field, did no better than predicting no change, and those with a gap of over 6 eV were about 1.2 eV off. The work and the dipole are unchecked. About a fifth of the library was added after this comparison: most of its magnets, ordered alloys and semimetals, every crystal of over 24 atoms, and those with Pr, Nd or a noble gas.", "properties": {"valence offset": {"bar": "missed, with a mean error in a change of 0.92 eV, against a bar of 0.35 and 1.76 for predicting no change", "least_change_taken_as_resolved": "0.95 eV"}, "conduction offset": {"bar": "missed, with a mean error in a change of 0.70 eV, against a bar of 0.35 and 1.42 for predicting no change", "least_change_taken_as_resolved": "0.95 eV"}}}, "known_limit": "Our DFT code often warns that a k-mesh, which is shifted off Γ, lacks the crystal's symmetry. For 107 bulk crystals with that warning, the HSE06 gaps were within 0.1 eV of VASP's. Its effect on the slabs is untested.", "warnings": ["Under this face, InGaP₂'s ordered cell has planes with unlike shares of In and Ga, where a random alloy's are alike. So its bare levels and the values belong to this ordering and ending, and needn't be the alloy's.", "InGaP₂ is a small ordered cell, which stands for a crystal whose mixed atoms are usually disordered. Its gap and band edges may differ from a random one's by a few tenths of an eV.", "Nothing tests how far the two crystals would react in time, or whether this interface could be grown. Other faces, endings or oxygen contents can give very different values."], "caution": "Some of these results are doubtful; see the notes after them.", "substrate": {"formula": "HgCdO2", "space_group": "C2/m", "lattice_lengths_A": [6.019, 3.463, 6.466], "face": "(11-1)", "cells_in_the_ending": 1, "outer_planes_before_relaxing": "O, HgCd at 0.6 Å, O at 1.1 Å, O at 2.8 Å", "on_the_relaxed_bare_face": "each element's outermost atom lies at a depth of 0.0 Å for O, 0.4 Å for Hg and 0.5 Å for Cd", "hse06_gap_eV": 1.85, "r2scan_rvv10_gap_without_spin_orbit_coupling_eV": 0.79, "spin_orbit_coupling_included": true, "bare_ionisation_energy_eV": 6.23, "bare_electron_affinity_eV": 4.38}, "film": {"formula": "InGaP2", "space_group": "P-4m2", "lattice_lengths_A": [3.985, 3.985, 5.709], "face": "(100)", "cells_in_the_ending": 1, "outer_planes_before_relaxing": "InP, GaP at 2.0 Å", "on_the_relaxed_bare_face": "each element's outermost atom lies at a depth of 0.0 Å for P, 0.5 Å for In and 2.1 Å for Ga", "note": "The lattice lengths are the unstrained crystal's, and the bare levels the strained film's.", "hse06_gap_eV": 1.78, "r2scan_rvv10_gap_without_spin_orbit_coupling_eV": 1.39, "spin_orbit_coupling_included": true, "bare_ionisation_energy_eV": 5.41, "bare_electron_affinity_eV": 3.63}, "fit": "4 cells of InGaP₂(100) on 4 of HgCdO₂(11-1), with [011] along [1-10], in 92.1 Å² and 224 atoms; the film is strained by +3.2% and −1.9% in the plane and +0.2% along its normal", "values": {"valence_offset_eV": 1.41, "conduction_offset_eV": 1.34, "work_of_separation_J_per_m2": 1.14, "shortest_distance_across_A": 1.6, "interface_dipole_eV": 0.58, "alignment": "staggered (type II), with the lower conduction edge in HgCdO₂ and the higher valence edge in InGaP₂"}, "standard_errors": {"valence_offset_eV": 0.2, "conduction_offset_eV": 0.2, "interface_dipole_eV": 0.2}, "definitions": {"valence_offset_eV": "The film's valence edge less the substrate's.", "conduction_offset_eV": "The film's conduction edge less the substrate's.", "work_of_separation_J_per_m2": "The energy to part the interface into two relaxed slabs, with the film still strained.", "shortest_distance_across_A": "The shortest distance between an atom of the substrate and one of the film.", "interface_dipole_eV": "How far joining raises the film's levels against the substrate's, from where a common vacuum level puts them.", "standard_errors": "Rough allowances for tied endings, a field in a slab, charge in r²SCAN's bands or a semimetal's gap on the k-mesh. They aren't statistical, and leave out the method's own error."}, "search": ["the learned potential PET-MAD, with D3's dispersion, relaxed 32 placings of 2 pairs of endings, and has a work of separation of 1.16 J/m² for this one", "HgCdO₂ ends, before relaxing and in one cell of its face, in O, HgCd at 0.6 Å, O at 1.1 Å, O at 2.8 Å", "InGaP₂ ends, before relaxing and in one cell of its face, in InP, GaP at 2.0 Å", "InGaP₂'s indices are on its ordered cell's axes, and its (100) is the (110) face of its parent zincblende"], "other_endings": ["in the same DFT with InGaP₂ ending in GaP, InP at 2.0 Å, which ranks 0.13 J/m² behind: valence offset +1.38 eV, conduction offset +1.31 eV, dipole +0.93 eV and work of separation 1.01 J/m², with a bare ionisation energy of 5.78 eV for InGaP₂ and P–O nearest across (its joined cell's furthest atom, of O, moved 1.79 Å; less sure, for charge in r²SCAN's own bands, a rearranged joined cell and the start of a reaction or of mixing)"], "bonding": "shortest distance across 1.60 Å (P–O, the film's atom first); contacts within 1.17 times their covalent radii and 0.7 Å of both atoms' shortest: P–O 2.2 per nm² at 1.60–1.61 Å, In–O 3.3 per nm² at 2.15–2.20 Å, In–Hg 1.1 per nm² at 2.69 Å", "structure": {"cell_A": [[-6.944, 0.0, 0.0], [-2.782, -13.27, 0.0], [0.0, 0.0, 60.48]], "symbols": "O Hg Cd O O Hg Cd O O Hg Cd O O Hg Cd O O Hg Cd O O Hg Cd O O Hg Cd O O Hg Cd O O Hg Cd O O Hg Cd O O Hg Cd O O Hg Cd O O Hg Cd O O Hg Cd O O Hg Cd O O Hg Cd O O Hg Cd O O Hg Cd O O Hg Cd O O Hg Cd O O Hg Cd O O Hg Cd O O Hg Cd O O Hg Cd O O Hg Cd O O Hg Cd O O Hg Cd O O Hg Cd O O Hg Cd O O Hg Cd O O Hg Cd O O Hg Cd O Ga P In P Ga P In P Ga P In P Ga P In P Ga P In P Ga P In P Ga P In P Ga P In P Ga P In P Ga P In P Ga P In P Ga P In P Ga P In P Ga P In P Ga P In P Ga P In P Ga P In P Ga P In P Ga P In P Ga P In P Ga P In P Ga P In P Ga P In P Ga P In P", "substrate_atoms": 128, "positions_from_the_learned_potential_A": [[-4.76, -1.39, 7.71], [-4.56, -6.09, 8.08], [-6.48, -2.68, 8.2], [-4.72, -4.16, 8.51], [-6.47, -2.49, 10.48], [-6.65, -0.59, 10.95], [-4.74, -3.92, 10.87], [-6.48, -5.33, 11.41], [-4.74, -3.57, 13.15], [-4.91, -1.67, 13.71], [-6.47, -4.98, 13.71], [-4.73, -6.4, 14.28], [-6.46, -4.56, 15.98], [-6.63, -2.66, 16.54], [-4.73, -5.98, 16.54], [-6.8, -0.76, 17.11], [-4.72, -5.56, 18.81], [-4.89, -3.65, 19.38], [-6.8, -0.34, 19.38], [-5.06, -1.75, 19.94], [-6.45, -6.55, 21.65], [-6.62, -4.65, 22.21], [-5.05, -1.33, 22.21], [-6.79, -2.75, 22.77], [-5.13, -0.88, 24.49], [-4.91, -5.7, 25.05], [-6.86, -2.35, 24.99], [-5.16, -3.81, 25.58], [-6.91, -1.98, 27.27], [-6.72, -6.47, 27.51], [-5.18, -3.3, 27.81], [-3.55, -4.8, 28.49], [-1.28, -1.39, 7.71], [-8.03, -6.09, 8.08], [-3.01, -2.68, 8.2], [-1.25, -4.16, 8.51], [-3.0, -2.49, 10.48], [-3.17, -0.59, 10.95], [-1.27, -3.92, 10.87], [-3.0, -5.33, 11.41], [-1.26, -3.57, 13.15], [-1.43, -1.67, 13.71], [-3.0, -4.98, 13.71], [-8.2, -6.4, 14.28], [-2.99, -4.56, 15.98], [-3.16, -2.66, 16.54], [-1.25, -5.98, 16.54], [-3.33, -0.76, 17.11], [-1.25, -5.56, 18.81], [-1.42, -3.65, 19.38], [-3.33, -0.34, 19.38], [-1.59, -1.75, 19.94], [-2.97, -6.55, 21.65], [-3.14, -4.65, 22.21], [-1.58, -1.33, 22.21], [-3.32, -2.75, 22.77], [-1.65, -0.91, 24.5], [-1.4, -5.74, 24.98], [-3.42, -2.33, 25.03], [-1.66, -3.83, 25.47], [-3.47, -2.02, 27.26], [-3.21, -6.72, 27.8], [-1.77, -3.43, 27.63], [-7.19, -4.34, 29.17], [-4.41, -8.02, 7.71], [-4.22, -12.73, 8.08], [-6.13, -9.32, 8.2], [-4.38, -10.8, 8.51], [-6.13, -9.13, 10.48], [-6.3, -7.23, 10.95], [-4.39, -10.56, 10.87], [-6.13, -11.96, 11.41], [-4.39, -10.2, 13.15], [-4.56, -8.3, 13.71], [-6.13, -11.62, 13.71], [-4.39, -13.03, 14.28], [-6.12, -11.2, 15.98], [-6.29, -9.3, 16.54], [-4.38, -12.61, 16.54], [-6.46, -7.39, 17.11], [-4.37, -12.19, 18.81], [-4.54, -10.29, 19.38], [-6.45, -6.97, 19.38], [-4.72, -8.39, 19.94], [-6.1, -13.19, 21.65], [-6.27, -11.28, 22.21], [-4.71, -7.97, 22.21], [-6.44, -9.38, 22.77], [-4.66, -7.61, 24.53], [-4.56, -12.33, 25.14], [-6.34, -9.03, 24.97], [-4.68, -10.44, 25.77], [-6.17, -8.77, 28.48], [-2.7, -0.87, 28.98], [-4.36, -10.08, 27.97], [-9.19, -11.44, 28.62], [-7.88, -8.02, 7.71], [-7.69, -12.73, 8.08], [-2.66, -9.32, 8.2], [-7.85, -10.8, 8.51], [-2.65, -9.13, 10.48], [-2.83, -7.23, 10.95], [-7.86, -10.56, 10.87], [-2.66, -11.96, 11.41], [-7.86, -10.2, 13.15], [-8.03, -8.3, 13.71], [-2.65, -11.62, 13.71], [-7.86, -13.03, 14.28], [-2.65, -11.2, 15.98], [-2.82, -9.3, 16.54], [-7.85, -12.61, 16.54], [-2.99, -7.39, 17.11], [-7.85, -12.19, 18.81], [-8.02, -10.29, 19.38], [-2.98, -6.97, 19.38], [-8.19, -8.39, 19.94], [-9.57, -13.19, 21.65], [-2.8, -11.28, 22.21], [-8.18, -7.97, 22.21], [-2.97, -9.38, 22.77], [-8.09, -7.64, 24.5], [-7.94, -12.29, 25.11], [-2.91, -9.03, 25.0], [-8.0, -10.38, 25.69], [-2.85, -8.62, 27.23], [-6.67, -0.07, 27.86], [-7.96, -9.74, 27.83], [-5.25, -11.55, 29.38], [-4.53, -11.9, 52.09], [-2.5, -10.84, 52.77], [-8.3, -11.68, 50.63], [-5.89, -10.9, 50.47], [-4.81, -11.69, 48.49], [-2.57, -10.79, 48.55], [-8.3, -11.69, 46.53], [-5.88, -10.91, 46.53], [-4.84, -11.69, 44.53], [-2.6, -10.78, 44.53], [-8.3, -11.69, 42.53], [-5.88, -10.91, 42.53], [-4.84, -11.69, 40.54], [-2.6, -10.78, 40.54], [-8.3, -11.69, 38.54], [-5.88, -10.91, 38.54], [-4.84, -11.69, 36.54], [-2.6, -10.78, 36.54], [-8.34, -11.69, 34.52], [-5.93, -10.87, 34.61], [-4.89, -11.7, 32.66], [-2.67, -10.77, 32.53], [-8.4, -11.83, 30.6], [-5.97, -10.99, 30.68], [-4.18, -1.95, 52.09], [-2.15, -0.89, 52.77], [-1.01, -1.73, 50.63], [-5.54, -0.95, 50.47], [-4.46, -1.74, 48.49], [-2.22, -0.83, 48.55], [-1.0, -1.74, 46.53], [-5.53, -0.96, 46.53], [-4.48, -1.74, 44.53], [-2.25, -0.83, 44.53], [-1.0, -1.74, 42.53], [-5.53, -0.96, 42.53], [-4.48, -1.74, 40.54], [-2.25, -0.83, 40.54], [-1.0, -1.74, 38.54], [-5.53, -0.96, 38.54], [-4.48, -1.74, 36.54], [-2.25, -0.83, 36.54], [-0.96, -1.79, 34.61], [-5.52, -0.97, 34.57], [-4.48, -1.72, 32.56], [-2.26, -0.8, 32.72], [-0.87, -1.58, 30.81], [-5.36, -1.09, 30.47], [-6.62, -5.27, 52.09], [-4.58, -4.21, 52.77], [-3.44, -5.04, 50.63], [-1.02, -4.27, 50.47], [-6.89, -5.06, 48.49], [-4.65, -4.15, 48.55], [-3.44, -5.05, 46.53], [-1.01, -4.28, 46.53], [-6.92, -5.05, 44.53], [-4.68, -4.14, 44.53], [-3.44, -5.05, 42.53], [-1.01, -4.28, 42.53], [-6.92, -5.05, 40.54], [-4.68, -4.14, 40.54], [-3.44, -5.05, 38.54], [-1.01, -4.28, 38.54], [-6.92, -5.05, 36.54], [-4.68, -4.14, 36.54], [-3.43, -5.06, 34.52], [-0.98, -4.32, 34.52], [-6.83, -5.06, 32.5], [-4.62, -4.13, 32.49], [-3.26, -5.16, 30.61], [-0.93, -4.1, 30.59], [-2.1, -8.58, 52.09], [-7.01, -7.53, 52.77], [-5.87, -8.36, 50.63], [-3.46, -7.58, 50.47], [-2.38, -8.38, 48.49], [-7.08, -7.47, 48.55], [-5.87, -8.37, 46.53], [-3.45, -7.59, 46.53], [-2.4, -8.37, 44.53], [-7.11, -7.46, 44.53], [-5.87, -8.37, 42.53], [-3.45, -7.59, 42.53], [-2.4, -8.37, 40.54], [-7.11, -7.46, 40.54], [-5.87, -8.37, 38.54], [-3.45, -7.59, 38.54], [-2.4, -8.37, 36.54], [-7.11, -7.46, 36.54], [-5.89, -8.33, 34.49], [-3.45, -7.6, 34.56], [-2.45, -8.35, 32.54], [-7.13, -7.46, 32.44], [-5.78, -8.46, 30.53], [-3.38, -7.7, 30.52]], "relaxed_positions_A": [[-4.76, -1.39, 7.71], [-4.56, -6.09, 8.08], [-6.48, -2.68, 8.2], [-4.72, -4.16, 8.51], [-6.47, -2.49, 10.48], [-6.65, -0.59, 10.95], [-4.74, -3.92, 10.87], [-6.48, -5.33, 11.41], [-4.74, -3.57, 13.15], [-4.91, -1.67, 13.71], [-6.47, -4.98, 13.71], [-4.73, -6.4, 14.28], [-6.46, -4.56, 15.98], [-6.63, -2.66, 16.54], [-4.73, -5.98, 16.54], [-6.8, -0.76, 17.11], [-4.72, -5.56, 18.81], [-4.89, -3.65, 19.38], [-6.8, -0.34, 19.38], [-5.06, -1.75, 19.94], [-6.45, -6.55, 21.65], [-6.62, -4.65, 22.21], [-5.05, -1.33, 22.21], [-6.79, -2.75, 22.77], [-5.14, -0.86, 24.46], [-4.91, -5.69, 25.04], [-6.86, -2.33, 25.0], [-5.17, -3.8, 25.56], [-6.93, -1.95, 27.23], [-6.73, -6.5, 27.48], [-5.21, -3.27, 27.82], [-3.57, -4.78, 28.47], [-1.28, -1.39, 7.71], [-8.03, -6.09, 8.08], [-3.01, -2.68, 8.2], [-1.25, -4.16, 8.51], [-3.0, -2.49, 10.48], [-3.17, -0.59, 10.95], [-1.27, -3.92, 10.87], [-3.0, -5.33, 11.41], [-1.26, -3.57, 13.15], [-1.43, -1.67, 13.71], [-3.0, -4.98, 13.71], [-8.2, -6.4, 14.28], [-2.99, -4.56, 15.98], [-3.16, -2.66, 16.54], [-1.25, -5.98, 16.54], [-3.33, -0.76, 17.11], [-1.25, -5.56, 18.81], [-1.42, -3.65, 19.38], [-3.33, -0.34, 19.38], [-1.59, -1.75, 19.94], [-2.97, -6.55, 21.65], [-3.14, -4.65, 22.21], [-1.58, -1.33, 22.21], [-3.32, -2.75, 22.77], [-1.65, -0.9, 24.47], [-1.42, -5.72, 24.98], [-3.43, -2.31, 25.03], [-1.67, -3.81, 25.47], [-3.52, -1.99, 27.22], [-3.22, -6.69, 27.78], [-1.79, -3.37, 27.64], [-7.17, -4.36, 29.14], [-4.41, -8.02, 7.71], [-4.22, -12.73, 8.08], [-6.13, -9.32, 8.2], [-4.38, -10.8, 8.51], [-6.13, -9.13, 10.48], [-6.3, -7.23, 10.95], [-4.39, -10.56, 10.87], [-6.13, -11.96, 11.41], [-4.39, -10.2, 13.15], [-4.56, -8.3, 13.71], [-6.13, -11.62, 13.71], [-4.39, -13.03, 14.28], [-6.12, -11.2, 15.98], [-6.29, -9.3, 16.54], [-4.38, -12.61, 16.54], [-6.46, -7.39, 17.11], [-4.37, -12.19, 18.81], [-4.54, -10.29, 19.38], [-6.45, -6.97, 19.38], [-4.72, -8.39, 19.94], [-6.1, -13.19, 21.65], [-6.27, -11.28, 22.21], [-4.71, -7.97, 22.21], [-6.44, -9.38, 22.77], [-4.66, -7.61, 24.51], [-4.55, -12.32, 25.14], [-6.33, -9.0, 24.99], [-4.66, -10.43, 25.77], [-6.14, -8.71, 28.44], [-2.69, -0.86, 28.97], [-4.32, -10.05, 27.98], [-9.19, -11.39, 28.61], [-7.88, -8.02, 7.71], [-7.69, -12.73, 8.08], [-2.66, -9.32, 8.2], [-7.85, -10.8, 8.51], [-2.65, -9.13, 10.48], [-2.83, -7.23, 10.95], [-7.86, -10.56, 10.87], [-2.66, -11.96, 11.41], [-7.86, -10.2, 13.15], [-8.03, -8.3, 13.71], [-2.65, -11.62, 13.71], [-7.86, -13.03, 14.28], [-2.65, -11.2, 15.98], [-2.82, -9.3, 16.54], [-7.85, -12.61, 16.54], [-2.99, -7.39, 17.11], [-7.85, -12.19, 18.81], [-8.02, -10.29, 19.38], [-2.98, -6.97, 19.38], [-8.19, -8.39, 19.94], [-9.57, -13.19, 21.65], [-2.8, -11.28, 22.21], [-8.18, -7.97, 22.21], [-2.97, -9.38, 22.77], [-8.09, -7.63, 24.47], [-7.92, -12.27, 25.12], [-2.89, -9.03, 25.0], [-7.97, -10.36, 25.7], [-2.83, -8.58, 27.2], [-6.69, -0.03, 27.86], [-7.94, -9.7, 27.86], [-5.24, -11.53, 29.33], [-4.52, -11.89, 52.08], [-2.49, -10.84, 52.76], [-8.29, -11.67, 50.62], [-5.88, -10.89, 50.46], [-4.8, -11.69, 48.48], [-2.56, -10.78, 48.54], [-8.29, -11.68, 46.51], [-5.87, -10.9, 46.51], [-4.82, -11.68, 44.52], [-2.59, -10.77, 44.52], [-8.29, -11.68, 42.52], [-5.87, -10.9, 42.52], [-4.82, -11.68, 40.52], [-2.59, -10.77, 40.52], [-8.29, -11.68, 38.53], [-5.87, -10.9, 38.53], [-4.82, -11.68, 36.53], [-2.59, -10.77, 36.53], [-8.33, -11.69, 34.51], [-5.93, -10.86, 34.58], [-4.9, -11.69, 32.64], [-2.67, -10.77, 32.52], [-8.38, -11.82, 30.6], [-5.97, -10.97, 30.65], [-4.17, -1.94, 52.08], [-2.14, -0.88, 52.76], [-1.0, -1.72, 50.62], [-5.53, -0.94, 50.46], [-4.45, -1.73, 48.48], [-2.21, -0.83, 48.54], [-0.99, -1.73, 46.51], [-5.52, -0.95, 46.51], [-4.47, -1.73, 44.52], [-2.24, -0.82, 44.52], [-0.99, -1.73, 42.52], [-5.52, -0.95, 42.52], [-4.47, -1.73, 40.52], [-2.24, -0.82, 40.52], [-0.99, -1.73, 38.53], [-5.52, -0.95, 38.53], [-4.47, -1.73, 36.53], [-2.24, -0.82, 36.53], [-0.95, -1.78, 34.6], [-5.51, -0.97, 34.54], [-4.46, -1.71, 32.53], [-2.25, -0.79, 32.71], [-0.86, -1.58, 30.8], [-5.34, -1.07, 30.43], [-6.6, -5.26, 52.08], [-4.57, -4.2, 52.76], [-3.43, -5.04, 50.62], [-1.01, -4.26, 50.46], [-6.88, -5.05, 48.48], [-4.64, -4.14, 48.54], [-3.42, -5.04, 46.51], [-1.0, -4.27, 46.51], [-6.91, -5.05, 44.52], [-4.67, -4.14, 44.52], [-3.42, -5.04, 42.52], [-1.0, -4.27, 42.52], [-6.91, -5.05, 40.52], [-4.67, -4.14, 40.52], [-3.42, -5.04, 38.53], [-1.0, -4.27, 38.53], [-6.91, -5.05, 36.53], [-4.67, -4.14, 36.53], [-3.42, -5.05, 34.51], [-0.98, -4.31, 34.51], [-6.83, -5.04, 32.5], [-4.61, -4.12, 32.47], [-3.26, -5.16, 30.6], [-0.92, -4.12, 30.57], [-2.09, -8.58, 52.08], [-7.0, -7.52, 52.76], [-5.86, -8.35, 50.62], [-3.44, -7.58, 50.46], [-2.37, -8.37, 48.48], [-7.07, -7.46, 48.54], [-5.86, -8.36, 46.51], [-3.44, -7.59, 46.51], [-2.39, -8.36, 44.52], [-7.1, -7.45, 44.52], [-5.86, -8.36, 42.52], [-3.44, -7.59, 42.52], [-2.39, -8.36, 40.52], [-7.1, -7.45, 40.52], [-5.86, -8.36, 38.53], [-3.44, -7.59, 38.53], [-2.39, -8.36, 36.53], [-7.1, -7.45, 36.53], [-5.88, -8.32, 34.48], [-3.44, -7.59, 34.54], [-2.43, -8.35, 32.53], [-7.12, -7.44, 32.42], [-5.76, -8.44, 30.53], [-3.33, -7.7, 30.48]], "largest_force_eV_per_A": 0.015}, "notes_on_the_results": {"warnings": ["In r²SCAN's narrower gaps the two crystals' bands overlap, so charge that passes between them may make the offsets too small.", "The joined cell has rearranged, moving an atom of Hg in HgCdO₂ by 1.6 Å, and another search could end elsewhere.", "The crystals have begun to react or mix, and the values include that. These atoms have lost at least half of their shortest bonds to their own crystal, and are bonded to the other: 2 O of HgCdO₂ (from Hg to P) and 1 Hg of HgCdO₂ (from O to In)."]}, "run_times": ["structure search with the learned potential PET-MAD and D3 (224 atoms): 340 s on 16 vCPUs (Intel Xeon).", "r²SCAN+rVV10 potentials and edges of a bulk crystal in our DFT code, 2 runs (4 atoms): 4 to 5 s each on 16 vCPUs (AMD EPYC).", "HSE06 band edges of a bulk crystal in our DFT code, 2 runs (4 atoms): 6 to 8 s each on 16 vCPUs (AMD EPYC).", "r²SCAN+rVV10 relaxation of a slab in our DFT code, 2 runs (224 atoms): 661 to 1,458 s each on 60 vCPUs (Intel Xeon).", "r²SCAN+rVV10 single point of a slab in our DFT code, 2 runs (224 atoms): 257 to 396 s each on 60 vCPUs (Intel Xeon).", "r²SCAN+rVV10 relaxation of a slab in our DFT code, 3 runs (96 to 128 atoms): 174 to 253 s each on 16 vCPUs (AMD EPYC, Intel Xeon).", "r²SCAN+rVV10 single point of a slab in our DFT code, 3 runs (96 to 128 atoms): 70 to 156 s each on 16 vCPUs (Intel Xeon)."]}